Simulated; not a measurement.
{"formula": "Y2Rh2CuSi3", "space_group": "Amm2", "property": "orbital make-up of the electronic states", "method": {"name": "r²SCAN, with Löwdin's projections of the states", "program": "our DFT code", "known_error": "In our tests on 61 crystals, our DFT code and VASP agreed within 0.05 eV on a centre and 1 point on a share nine times in ten, but another choice of orbitals often changes a share by 10 to 60% of itself, and typically moves a centre by 0.1 eV, or by 0.3 for an early metal's d and 0.7 for a metal's p."}, "notes": ["Our DFT code projects the states on free atoms' orbitals, made orthogonal by Löwdin's method, and our own script averages over energy, so counts and shares are approximate.", "A shell's centre is the mean energy of the middle 80% of its filled states, over all its element's atoms, and its marks are the means around their 10% and 90% points. Its count includes its share of the bonds, so a formally empty shell has one too.", "Energies are from the Fermi level, and states are counted down to −12 eV, or −17 for Y 4d and Si 3p. A shell may have gaps between its marks, so its centre is a mean and needn't be a level. Weight in a distant band can pull a mark far out, and the centre too.", "Densities of states are of both spins, and are converged to about 5%, except beside narrow peaks and in dips. Those at the Fermi level are averaged over about 0.1 eV, so beside a steep edge they take in its tail.", "The rest of the states lies in shells that aren't named, such as most elements' outer s, or in no orbital, as between the atoms. Most metals' empty p shells aren't projected on, so their neighbours' counts and shares take in part of that weight.", "The d shell of Y is wide enough to take in part of the neighbours' states, so its weight in the filled states and at the Fermi level can be too high."], "values": {"filled_shells": {"Y 4d": {"electrons_per_atom": 2.1, "centre_eV": -2.61, "lower_mark_eV": -7.4, "upper_mark_eV": -0.3}, "Rh 4d": {"electrons_per_atom": 8.4, "centre_eV": -3.4, "lower_mark_eV": -5.6, "upper_mark_eV": -1.6}, "Cu 3d": {"electrons_per_atom": 9.7, "centre_eV": -3.71, "lower_mark_eV": -4.5, "upper_mark_eV": -2.8}, "Si 3p": {"electrons_per_atom": 3.0, "centre_eV": -3.51, "lower_mark_eV": -6.1, "upper_mark_eV": -0.9}}, "states_at_the_fermi_level_per_eV_per_atom": 0.37, "mean_states_per_eV_per_atom_in_ranges_from_the_fermi_level": {"−1.5 to 0 eV": 0.46, "−0.3 to 0 eV": 0.36, "0 to 0.3 eV": 0.41, "0 to 1.5 eV": 0.44}, "shares_at_the_fermi_level_percent": {"Y 4d": 49, "Si 3p": 19, "Rh 4d": 15, "Cu 3d": 3, "the rest": 15}, "states_at_the_fermi_level_per_eV_per_atom_of_its_element": {"Y 4d": 0.72, "Rh 4d": 0.22, "Cu 3d": 0.09, "Si 3p": 0.19}}, "structure": {"cell": {"a": 4.041, "b": 4.026, "c": 16.835}, "sites": [["Y", "2a", 0, 0, 0], ["Y", "2b", 0.5, 0, 0.2058], ["Rh", "2a", 0, 0, 0.3529], ["Rh", "2b", 0.5, 0, 0.8522], ["Cu", "2a", 0, 0, 0.6365], ["Si", "2a", 0, 0, 0.7755], ["Si", "2b", 0.5, 0, 0.4284], ["Si", "2b", 0.5, 0, 0.5709]], "relaxed_in": "r²SCAN", "starting_structure": "a guess, made by putting other elements into another crystal's structure, and relaxing or resizing it with learned potentials"}, "ground_state": {"method": "r²SCAN", "program": "our DFT code", "energy_above_hull_meV_per_atom": 0, "magnetic_order": "none"}, "notes_on_the_results": {"notes": ["Within 1.5 eV of the Fermi level the density of states, per eV and atom and averaged over about 0.1 eV, is highest (0.56) at −0.80 eV. Within 1.5 eV of the Fermi level it is lowest (0.35) at −0.20 eV."]}, "run_times": {"this_property": ["Our DFT code, r²SCAN single point with density of states (8 atoms, 9×9×9 k-mesh, 4,624-point k-mesh for the density of states): 57 s on 16 vCPUs (AMD EPYC)."]}}